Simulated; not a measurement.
{"formula": "Y3Zn3Sn2", "space_group": "Cmcm", "property": "magnetic ground state among collinear orders", "method": {"name": "r²SCAN", "program": "dft", "known_error": "On metals with no moment on V to Ni or in an f shell in our tests, it told rightly whether a magnet has a net moment or is an antiferromagnet in 4 of 7, gave moments to 7 of 18 that have no magnetic order, and made weak magnets' moments several times too large. Its competing phases and elements may have used any of our builds. Put on one zero, their energies agreed within 0.13 meV per atom in nine of ten, but about one magnetic run in fifty ended in another state."}, "notes": ["The moments are spins alone, and a site's is that within a sphere whose radius is about 0.4 of its atom's shortest bond.", "A label such as Y1 counts that element's sites, in the structure's order.", "The values with spin–orbit coupling rest on a further run, with no atom moved and the spins started along c. All the others leave it out.", "The polarisation is averaged over about 0.1 eV."], "caution": "Some of these results are doubtful; see the notes after them.", "structure": {"cell": {"a": 4.386, "b": 11.027, "c": 15.106}, "sites": [["Y", "4c", 0, 0.1388, 0.25], ["Y", "8f", 0, 0.4217, 0.1125], ["Zn", "4c", 0, 0.8654, 0.25], ["Zn", "8f", 0, 0.1052, 0.0335], ["Sn", "8f", 0, 0.2905, 0.6051]], "relaxed_in": "r²SCAN", "starting_structure": "a guess, made by putting other elements into a known structure and scaling its cell"}, "values": {"magnetic_order": "ferromagnetic", "kind_of_order_is_decided_in_this_method": false, "net_moment_μB_per_formula_unit": 1.42, "magnetisation_T": 0.09, "site_moments_μB": {"Y1": 0.21, "Y2": 0.16}, "spin_polarisation_at_fermi_level_percent": 25, "with_spin_orbit": {"sizes_of_spin_moments_μB": {"Y": 0.19}, "net_spin_moment_μB_per_formula_unit": 1.52}, "without_it_on_the_same_k_points": {"sizes_of_spin_moments_μB": {"Y": 0.19}, "net_spin_moment_μB_per_formula_unit": 1.52}, "list_of_orders": [{"order": "spins opposed in all of the Y2–Y2 pairs at 3.81 Å (0.2 μB on only 1/3 of the Y)", "energy_meV_per_magnetic_atom": -0.6}, {"order": "parallel spins", "energy_meV_per_magnetic_atom": 0}, {"order": "no moments", "energy_meV_per_magnetic_atom": 11.0}]}, "ground_state": {"method": "r²SCAN", "program": "dft", "energy_above_hull_meV_per_atom": 77}, "notes_on_the_results": {"notes": ["By their coarse meshes of k-points, the list's energies can be several meV off.", "The crystal's relaxation moved far from the starting structure.", "The magnetic order is undecided, since the lowest states are too close to rank with confidence. One of them has opposed spins and no net moment, and the values are for another. DFT often gives a metal weak moments that the real one lacks, so this one's may not be real.", "This is the lowest state found from 22 collinear starts. The list's distances and energies, per Y, are from rougher runs with fewer k-points, on the structure relaxed from parallel spins. With the two compared states relaxed and with the full k-points, the best other state lies 0.2 meV per Y higher."]}}